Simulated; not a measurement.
{"formula": "FrSeF6", "space_group": "R-3m", "property": "band gap", "method": {"name": "HSE06, without phonons or spin–orbit coupling, but for the values that name the coupling", "program": "dft", "known_error": "We have no test on such magnets, and in our tests on 44 magnetic insulators of 3d metals HSE06 missed the measured gap by 0.7 eV on average."}, "notes": ["Whether the gap is direct is judged in the zone of the magnetic cell, which is twice as large as the crystal's primitive cell and folds its bands.", "That is with the moments along c, and is only an estimate, since a magnet's band edges may be other states in the two methods.", "The remaining notes are on the crystal's structure and ground state.", "Nearly all the compounds of Fr from which the hull is built are copies of like elements' compounds, so a missing competing phase is likelier than usual.", "r²SCAN can choose the wrong magnetic order, or give one to a crystal that really has none."], "caution": "The crystal's structure or ground state is in some doubt; see the notes after the results.", "values": {"band_gap_eV": 1.77, "gap_type": "indirect", "least_direct_gap_eV": 1.91, "band_gap_with_spin_orbit_eV": 1.77, "sizes_of_the_largest_moments_within_atomic_spheres_μB": {"Se": 0.16, "F": 0.13}}, "structure": {"cell": {"a": 8.087, "c": 8.166}, "sites": [["Fr", "3a", 0, 0, 0], ["Se", "3b", 0, 0, 0.5], ["F", "18h", 0.106, 0.894, 0.6308]], "relaxed_in": "r²SCAN", "starting_structure": "a guess, made by putting other elements into another crystal's structure, with its cell estimated from like compounds, by learned potentials and a fit to DFT's volumes"}, "ground_state": {"method": "r²SCAN", "program": "dft", "energy_above_hull_meV_per_atom": 29, "band_gap_eV": 0.77, "band_gap_with_spin_orbit_eV": 0.77, "magnetic_order": "antiferromagnetic", "kind_of_order_is_decided_in_this_method": false}, "notes_on_the_results": {"notes": ["Spin–orbit coupling doesn't change the gap in r²SCAN on this structure, and so is taken not to change HSE06's.", "The remaining notes are on the crystal's structure and ground state.", "The magnetic order is undecided, since the lowest states are too close to rank with confidence.", "The gap depends on the order: in r²SCAN and on the same k-points, another state, with a net moment of 1.0 μB per formula unit, has a gap that is 0.26 eV narrower."]}, "run_times": {"this_property": ["HSE06 single point with band energies (16 atoms, 30 k-points, bands at 5 k-points, spin-polarised): 31 s on 32 vCPUs (AMD EPYC)."]}}